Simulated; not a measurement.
{"subject": "Segregation of S to the Σ9 (114)[1-10] symmetric tilt boundary of W (bcc)", "series": ["Guests at the Σ9 (114)[1-10] symmetric tilt boundary of W (bcc), in which the guest changes", "S at the grain boundaries of W (bcc), in which the boundary changes", "S at the Σ9 (114)[1-10] symmetric tilt boundary of bcc metals, in which the host changes"], "method": "Plane-wave PAW r²SCAN, at a cutoff of 330 eV, with no spin–orbit coupling, zero-point energy or entropy. The periodic cell has 136 sites and one guest for every 0.85 nm² of the boundary, 9.0 Å from its images. Its size is fixed, and its second boundary, whose atoms are held, is 13.0 Å away. The learned potential PET-MAD proposed forms at the boundary from 68 starts. r²SCAN relaxed 7 of those forms, mostly the likeliest to be lowest. The perfect crystal, in a cell of 128 sites, was searched likewise. The starts had the guest both on sites and in holes, and an atom that it replaces goes to the perfect crystal. A guest beside a vacancy wasn't tried, and a large one may lie lower there. Relaxations ran to 0.015 eV/Å, looser than the program's default, on 4 k-points with a Gaussian smearing of 0.25 eV. Each energy is a single point on 24 k-points, at a smearing of 0.15 eV, with a search for lower electronic states, extrapolated to no smearing. In those the program solves a few k-points and interpolates to the rest, which isn't its default, and the search's trials take a coarser mesh. The other cells' meshes are about as dense. The other methods are such single points on r²SCAN's lowest structures, scaled to their own volume of W: PBEsol (330 eV, lengths × 0.9952) and RPBE (330 eV, lengths × 1.0091). Neighbours are an element's atoms up to 1.25 times as far as its nearest. A segregation energy is a form's energy less that of the guest's lowest form in the perfect crystal, so a negative one means that the boundary binds it. Whether the guest would dissolve or precipitate isn't tested.", "known_errors": "In our tests on 14 cases in metals, twice the area moved the lowest segregation energy by 0.04 eV on average (6% of the mean size, and at most 0.20 eV), and the change in the work of separation by 0.05 eV on average (5% of the mean size, and at most 0.39 eV). Harder searches on other potentials found a form over 0.05 eV lower, in the bulk or at the boundary, in none of 40 random cases, and on the faces in 1 of 40.", "lab_check": "This sort missed its lab check, of segregation energies in metals. Differences between guests' enthalpies in one metal were off by 0.43 eV, or 139% of their measured size. The median of three of our higher-energy boundaries stood for a polycrystal. Ours is the lowest site's energy at 0 K, while a measurement is made hot, and averages over many sites.", "clean_boundary": {"method": "r²SCAN", "crystal": "bcc", "sigma": 9, "disorientation_deg": 38.94, "energy_J_m2": 2.654, "excess_volume_A": 0.35, "work_of_separation_J_m2": 5.47, "roomiest_hole_radius_A": 2.22, "roomiest_hole_radius_in_the_bulk_A": 1.77, "repeat_in_coincidence_cells": 1, "found_by": "A search of 4,197 trials on interatomic potentials, ranked by the learned PET-MAD, varied the grains' slide, the boundary's number of atoms and its repeat, at the crystal's composition. r²SCAN relaxed the lowest candidates, and this is the lowest of those that ended soundly, or the simplest that ties with it."}, "in_the_perfect_crystal": [{"form": "in place of W", "r²SCAN": {"site_without_the_guest": {"neighbours": "14 W at a mean 2.92 Å", "Voronoi_volume_A3": 15.9}, "guest_off_that_site_A": 0.49, "guest_to_neighbours_A": {"W": [2.48, 2.48, 2.48, 2.49, 2.74, 3.05, 3.06, 3.06, 3.06]}, "guest_Voronoi_volume_A3": 15.7, "largest_move_of_the_host_A": 0.06, "guest_Bader_charge_e": -0.99}}], "at_the_boundary": [{"form": "interstitial, on the plane", "such_places_per_nm2": 9.39, "r²SCAN": {"nearest_site_of_the_clean_cell_A": 1.56, "guest_to_neighbours_A": {"W": [2.34, 2.45, 2.45, 2.46, 2.46, 2.52, 2.7]}, "guest_Voronoi_volume_A3": 14.4, "largest_move_of_the_host_A": 0.87, "guest_Bader_charge_e": -1.21, "segregation_energy_eV": -3.71}}, {"form": "in place of W, on the plane (the tightest site)", "such_places_per_nm2": 4.69, "r²SCAN": {"site_without_the_guest": {"neighbours": "11 W at a mean 2.80 Å", "Voronoi_volume_A3": 15.6}, "guest_to_neighbours_A": {"W": [2.44, 2.48, 2.49, 2.63, 2.63, 2.64, 2.64, 2.97, 2.97]}, "guest_Voronoi_volume_A3": 14.2, "largest_move_of_the_host_A": 0.26, "guest_Bader_charge_e": -1.26, "segregation_energy_eV": -2.58}}, {"form": "interstitial, 1.2 Å from the plane", "such_places_per_nm2": 4.69, "r²SCAN": {"nearest_site_of_the_clean_cell_A": 1.22, "guest_to_neighbours_A": {"W": [2.36, 2.37, 2.4, 2.61, 2.61, 2.63, 2.63, 2.95]}, "guest_Voronoi_volume_A3": 14.1, "largest_move_of_the_host_A": 1.3, "guest_Bader_charge_e": -1.22, "segregation_energy_eV": -2.36}}, {"form": "interstitial, 1.0 Å from the plane", "such_places_per_nm2": 9.39, "r²SCAN": {"nearest_site_of_the_clean_cell_A": 1.63, "guest_to_neighbours_A": {"W": [2.21, 2.27, 2.29, 2.4, 2.47]}, "guest_Voronoi_volume_A3": 14.4, "largest_move_of_the_host_A": 0.59, "guest_Bader_charge_e": -1.15, "segregation_energy_eV": -2.33}}, {"form": "in place of W, on the plane (the roomiest site)", "such_places_per_nm2": 4.69, "r²SCAN": {"site_without_the_guest": {"neighbours": "12 W at a mean 3.07 Å", "Voronoi_volume_A3": 19.9}, "guest_off_that_site_A": 1.29, "guest_to_neighbours_A": {"W": [2.46, 2.5, 2.52, 2.54, 2.55, 2.6]}, "guest_Voronoi_volume_A3": 18.5, "largest_move_of_the_host_A": 0.2, "guest_Bader_charge_e": -1.01, "segregation_energy_eV": -2.28}}, {"form": "interstitial, 1.4 Å from the plane", "such_places_per_nm2": 4.69, "r²SCAN": {"nearest_site_of_the_clean_cell_A": 1.12, "guest_to_neighbours_A": {"W": [2.22, 2.27, 2.35, 2.55, 2.59, 2.69]}, "guest_Voronoi_volume_A3": 13.7, "largest_move_of_the_host_A": 1.1, "guest_Bader_charge_e": -1.23, "segregation_energy_eV": -2.24}}], "lowest_form": {"segregation_energy_eV": {"r²SCAN": -3.71, "PBEsol": -3.29, "RPBE": -3.22}, "agreement": "The methods agree on the sign. In r²SCAN, PBEsol and RPBE the boundary binds the guest. They span 0.49 eV, or 13% of the largest."}, "cohesion": {"method": "The cell is parted at the weakest cut that was found for the clean boundary (others may be as weak) by 13 Å of vacuum, with a dipole correction, and relaxed. The change in the work of separation is the guest's energy on the faces less that in its lowest form at the boundary (Rice and Wang's measure), so a positive one strengthens it and a negative one embrittles it. This is ideal brittle parting, with no plasticity, and it matters only as far as the guest gathers there. r²SCAN relaxed 2 of the potential's forms on the faces.", "lab_check": "This sort passed its lab check, of the sign of a guest's effect on cohesion in metals. Most of those measurements are loose, and the size of the change is unchecked.", "with_the_guest_in_its_lowest_form_on_or_just_under_either_face": {"form": "added, 1.1 Å beyond the outermost plane of a face", "r²SCAN": {"guest_to_neighbours_A": {"W": [2.48, 2.48, 2.51, 2.59]}, "largest_move_of_the_host_A": 0.09, "guest_Bader_charge_e": -1.02, "change_in_work_function_eV": 0.08, "segregation_energy_eV": -6.32}, "change_in_work_of_separation_eV_per_guest": {"r²SCAN": -2.61, "PBEsol": -2.3, "RPBE": -2.52}, "at_this_coverage": {"r²SCAN": {"J_m2": -0.49, "percent_of_the_clean_work": -9.0}}, "agreement": "The methods agree on the sign. In r²SCAN, PBEsol and RPBE it lowers the work of separation of the boundary. They span 0.31 eV, or 12% of the largest."}, "with_the_guest_left_where_that_cut_finds_it": {"form": "added, 1.6 Å beyond the outermost plane of a face", "r²SCAN": {"guest_to_neighbours_A": {"W": [2.32, 2.39]}, "largest_move_of_the_host_A": 0.14, "guest_Bader_charge_e": -0.88, "change_in_work_function_eV": 0.27, "segregation_energy_eV": -5.68}, "change_in_work_of_separation_eV_per_guest": {"r²SCAN": -1.97, "PBEsol": -1.55, "RPBE": -2.01}, "at_this_coverage": {"r²SCAN": {"J_m2": -0.37, "percent_of_the_clean_work": -6.8}}, "agreement": "The methods agree on the sign. In r²SCAN, PBEsol and RPBE it lowers the work of this parting, which isn't the easiest. They span 0.46 eV, or 23% of the largest."}}, "structure": {"about": "The lowest form at the boundary, relaxed in r²SCAN, in Å, from the guest outwards. The boundary is normal to z.", "cell": [[8.963, 0.0, 0.0], [0.0, 9.507, 0.0], [0.0, 0.0, 26.092]], "atoms": "S 0.00 0.00 0.00; W -2.32 0.31 0.00; W 0.81 -1.81 -1.43; W 0.82 -1.82 1.43; W 0.77 0.86 -2.17; W 0.78 0.83 2.18; W 0.76 2.40 0.02; W -1.46 -2.26 -0.01; W 3.35 0.30 0.07; W -1.51 -1.21 -2.81; W -1.50 -1.24 2.83; W -1.50 3.00 1.41; W -1.50 3.06 -1.38; W 3.01 -2.35 -0.02; W -1.51 1.43 -3.53; W -1.50 1.38 3.57; W 3.00 -1.21 -2.81; W 3.00 -1.24 2.83; W -3.75 -1.78 -1.40; W -3.74 -1.79 1.42; W -3.78 0.86 2.14; W 0.74 -0.69 -4.32; W 2.96 3.00 1.41; W -3.80 0.89 -2.13; W 2.95 3.05 -1.38; W 0.75 -0.73 4.34; W 0.76 -4.43 0.26; W -3.77 2.55 0.00; W 0.74 3.51 2.83; W 0.73 3.56 -2.78; W -1.49 -3.89 -2.07; W -1.48 -3.93 2.05; W 2.97 1.43 -3.56; W 2.98 1.38 3.58; W 0.74 -3.35 -3.57; W 0.75 -3.39 3.58; W 2.98 -3.91 -2.11; W 2.98 -3.94 2.10; W 0.74 1.97 -5.06; W 0.74 1.91 5.08; W -3.70 -4.32 0.35; W -3.75 -0.68 -4.32; W -3.74 -0.73 4.34; W -3.74 3.52 2.83; W -3.75 3.57 -2.78; W -1.50 -2.79 -5.04; W -1.50 -0.15 -5.79; W -1.49 -2.85 5.05; W -1.50 -0.21 5.81; W -1.49 4.04 4.33; W -1.50 4.09 -4.31; W -3.74 -3.35 -3.56; W -3.73 -3.39 3.58; W 2.98 -2.79 -5.06; W 2.98 -0.16 -5.79; W 2.99 -2.85 5.06; W 2.99 -0.21 5.81; W -3.73 1.92 5.08; W -3.74 1.97 -5.06; W 2.98 4.03 4.33; W 2.97 4.08 -4.32; W 0.74 -2.26 -6.54; W 0.74 -2.32 6.56; W -1.51 2.49 -6.53; W -1.50 2.43 6.56; W 0.74 0.38 -7.28; W 0.74 0.32 7.31; W 0.74 4.55 5.81; W 0.73 4.60 -5.79; W 2.98 2.49 -6.53; W 2.99 2.43 6.56; W -3.74 -2.26 -6.53; W -3.73 -2.32 6.56; W -3.74 0.38 -7.28; W -3.74 0.32 7.31; W -3.73 4.55 5.81; W -3.74 4.60 -5.78; W -1.50 -1.74 -8.03; W -1.50 -1.80 8.03; W 0.74 2.95 8.04; W 0.74 3.02 -8.03; W -1.50 -4.37 -7.28; W -1.50 -4.43 7.30; W 2.98 -1.74 -8.03; W 2.98 -1.80 8.04; W -1.50 0.90 -8.76; W -1.50 0.83 8.77; W 2.98 -4.38 -7.28; W 2.99 -4.43 7.30; W 2.98 0.90 -8.76; W 2.98 0.83 8.77; W -3.74 2.95 8.04; W -3.74 3.02 -8.03; W 0.74 -3.86 -8.76; W 0.74 -1.19 -9.51; W 0.74 -3.93 8.77; W 0.74 -1.26 9.54; W -1.50 3.56 -9.51; W -1.50 3.49 9.54; W -3.74 -3.86 -8.75; W -3.74 -1.19 -9.51; W -3.74 -3.93 8.77; W -3.74 -1.27 9.54; W 0.74 1.43 -10.25; W 0.74 1.35 10.30; W 2.98 3.56 -9.51; W 2.98 3.49 9.54; W -1.50 -3.33 -10.26; W -1.50 -3.40 10.30; W -3.74 1.43 -10.25; W -3.74 1.35 10.30; W -1.50 -0.69 10.97; W -1.50 -0.63 -10.99; W 2.98 -3.33 -10.26; W 2.98 -3.40 10.30; W 2.98 -0.69 10.97; W 2.98 -0.63 -11.00; W 0.74 4.06 10.97; W 0.74 4.12 -11.00; W -1.50 1.97 -11.66; W -1.50 1.89 11.68; W 0.74 -2.78 -11.66; W 0.74 -2.87 11.68; W 2.98 1.97 -11.66; W 2.98 1.89 11.68; W -3.74 4.07 10.98; W -3.74 4.12 -11.00; W -3.74 -2.78 -11.66; W -3.74 -2.87 11.68; W 0.74 -0.16 -12.75; W -3.74 -0.16 -12.75; W 0.74 2.50 13.04; W -1.50 -2.25 13.04; W 2.98 -2.25 13.04; W -1.50 4.59 -12.75; W -3.74 2.50 13.04; W 2.98 4.59 -12.75"}, "run_times": ["relaxations with the learned potential PET-MAD, which propose the guest's sites, 3 runs (128 to 136 atoms): 87 to 267 s each on 16 vCPUs (AMD EPYC).", "r²SCAN relaxation, 20 runs (128 to 137 atoms): 111 to 711 s each on 8 vCPUs (AMD EPYC, AMD EPYC 9755, Intel Xeon).", "r²SCAN single point, with a search for lower electronic states, in the DFT code, 3 runs (128 to 136 atoms): 31 to 72 s each on one H200.", "r²SCAN single point, with a search for lower electronic states, in the DFT code, 9 runs (128 to 137 atoms): 459 to 2,031 s each on 16 vCPUs (AMD EPYC, Intel Xeon).", "PBEsol stresses of the perfect crystal, for its lattice, in the DFT code (1 atoms): 4 s on 16 vCPUs (AMD EPYC).", "PBEsol single point, with a search for lower electronic states, in the DFT code, 2 runs (128 to 137 atoms): 234 to 353 s each on 16 vCPUs (AMD EPYC, Intel Xeon).", "PBEsol single point, with a search for lower electronic states, in the DFT code, 3 runs (128 to 136 atoms): 14 to 39 s each on one H200.", "RPBE stresses of the perfect crystal, for its lattice, in the DFT code (1 atoms): 5 s on 16 vCPUs (AMD EPYC).", "RPBE single point, with a search for lower electronic states, in the DFT code, 2 runs (128 to 137 atoms): 141 to 329 s each on 16 vCPUs (AMD EPYC, Intel Xeon).", "RPBE single point, with a search for lower electronic states, in the DFT code, 2 runs (128 to 136 atoms): 12 to 27 s each on one H200.", "RPBE single point, with a search for lower electronic states, in the DFT code, 3 runs (136 to 137 atoms): 20 to 44 s each on one H100.", "PBEsol single point, with a search for lower electronic states, in the DFT code, 2 runs (137 atoms): 41 s each on one H100."]}